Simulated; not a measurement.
{"material": "amorphous Si₄₃Ta₃₉Mg₁₈ oxide", "family": "silicate, aluminate and oxynitride glasses", "design": {"Al": 0, "Mg": 18, "Sr": 0, "La": 0, "Y": 0, "Sc": 0, "Ta": 39, "Ti": 0, "nitrogen": 0}, "nominal_atomic_percent": {"Si": 14.26, "Ta": 12.94, "Mg": 5.97, "O": 66.83}, "method": "One small cell of this glass, which a learned potential quenched from the melt. r²SCAN in the DFT code relaxed the atoms without spin, in a cell whose volume the potential had set, and HSE06 was run on the result. A gap lies between a cell's highest filled and lowest empty levels at Γ, so tail and defect states count. The formation energy is from the elements' crystals and O₂ and N₂ molecules, with no correction. The quench is many orders of magnitude faster than any real melt's, and the glass has no hydrogen or pores, so a deposited film may be denser or lighter. This composition may crystallise or unmix when it is really melted.", "check_against_measurements": "None of these values has been checked against measurements.", "atoms_in_the_cell": {"Mg": 5, "O": 52, "Si": 11, "Ta": 10}, "shows_crystalline_order": false, "formation_energy_ev_per_atom": -2.942, "r2scan_gap_ev": 3.415, "hse06_gap_ev": 4.562, "relaxation": {"converged": true, "steps": 11, "energy_change_ev": -0.268, "largest_force_left_ev_per_angstrom": 0.054}, "structure_from_the_learned_potential": {"cubic_cell_side_angstrom": 10.412, "positions_angstrom": {"Mg": [[8.788, 1.213, 9.188], [1.038, 8.899, 2.188], [2.135, 1.566, 2.278], [5.256, 1.995, 4.088], [8.947, 8.925, 8.228]], "O": [[7.422, 8.494, 4.436], [2.225, 0.155, 8.97], [8.836, 6.403, 1.422], [4.126, 8.798, 1.938], [6.325, 9.271, 6.699], [8.161, 5.175, 9.606], [8.789, 0.298, 7.145], [4.862, 9.165, 4.452], [9.615, 7.528, 6.989], [1.64, 7.686, 5.534], [7.378, 2.336, 8.105], [1.948, 7.335, 1.58], [7.22, 5.86, 3.435], [9.765, 8.561, 2.913], [5.889, 2.711, 2.224], [4.722, 1.063, 7.684], [2.623, 6.822, 9.485], [8.869, 3.757, 3.529], [5.707, 6.987, 5.714], [1.327, 4.574, 10.013], [7.083, 8.403, 1.722], [2.307, 9.4, 3.742], [0.634, 1.997, 10.0], [10.338, 6.78, 9.705], [5.376, 3.683, 10.276], [2.772, 10.0, 6.284], [7.243, 10.199, 9.019], [9.455, 6.164, 4.527], [7.974, 7.839, 9.706], [9.332, 1.726, 5.047], [8.201, 1.456, 2.637], [2.681, 2.831, 8.504], [2.985, 2.343, 5.752], [0.277, 9.915, 5.385], [10.013, 10.089, 9.576], [7.798, 2.471, 0.21], [5.976, 4.712, 7.868], [1.044, 5.651, 7.636], [7.613, 4.689, 5.741], [2.887, 2.798, 0.731], [1.278, 4.844, 5.106], [6.412, 1.308, 5.445], [4.983, 8.241, 10.012], [3.26, 3.723, 3.122], [0.445, 2.041, 2.933], [3.926, 0.876, 3.076], [4.299, 5.671, 1.319], [0.774, 1.454, 7.029], [1.516, 0.018, 1.106], [6.348, 0.422, 1.002], [5.149, 3.837, 4.798], [3.752, 5.24, 6.273]], "Si": [[7.094, 1.767, 1.513], [1.743, 9.283, 5.3], [1.864, 3.081, 9.852], [8.288, 5.015, 4.304], [1.253, 5.989, 9.208], [8.835, 6.538, 10.251], [3.9, 9.682, 3.267], [9.401, 2.217, 3.5], [6.081, 8.511, 5.299], [10.005, 0.783, 6.151], [1.002, 0.343, 10.026]], "Ta": [[6.517, 0.725, 7.146], [6.927, 3.797, 9.238], [3.542, 7.328, 0.726], [6.547, 9.127, 0.061], [4.375, 3.786, 1.519], [0.336, 6.448, 6.035], [2.766, 1.192, 7.405], [8.257, 7.556, 2.948], [2.962, 4.051, 5.045], [5.724, 5.152, 6.047]]}}, "structure_relaxed_by_dft": {"cubic_cell_side_angstrom": 10.412, "positions_angstrom": {"Mg": [[8.742, 1.22, 9.167], [1.008, 8.921, 2.213], [2.154, 1.568, 2.3], [5.151, 2.07, 4.08], [8.934, 8.966, 8.23]], "O": [[7.405, 8.487, 4.376], [2.197, 0.165, 8.979], [8.801, 6.41, 1.366], [4.158, 8.715, 2.004], [6.39, 9.301, 6.665], [8.242, 5.143, 9.534], [8.806, 0.324, 7.147], [4.855, 9.199, 4.494], [9.7, 7.61, 7.008], [1.658, 7.662, 5.5], [7.386, 2.383, 8.07], [1.946, 7.405, 1.524], [7.275, 5.857, 3.451], [9.826, 8.4, 3.013], [5.868, 2.716, 2.213], [4.723, 1.024, 7.681], [2.659, 6.796, 9.488], [8.893, 3.759, 3.534], [5.689, 7.002, 5.704], [1.338, 4.586, 10.021], [7.148, 8.427, 1.678], [2.295, 9.398, 3.734], [0.643, 2.018, 10.008], [10.364, 6.8, 9.704], [5.4, 3.776, 10.298], [2.733, 9.987, 6.286], [7.233, 10.232, 9.024], [9.438, 6.094, 4.681], [7.952, 7.816, 9.647], [9.312, 1.719, 5.034], [8.213, 1.466, 2.613], [2.661, 2.827, 8.462], [3.066, 2.32, 5.752], [0.251, 9.897, 5.359], [9.99, 10.127, 9.595], [7.743, 2.472, 0.197], [5.985, 4.756, 7.906], [1.043, 5.631, 7.643], [7.535, 4.609, 5.749], [2.918, 2.799, 0.68], [1.357, 4.83, 5.117], [6.325, 1.397, 5.459], [4.975, 8.314, 10.038], [3.296, 3.536, 3.117], [0.454, 2.028, 2.929], [3.922, 0.835, 3.067], [4.225, 5.658, 1.423], [0.811, 1.432, 6.964], [1.51, 0.023, 1.114], [6.327, 0.41, 1.024], [5.119, 4.001, 4.702], [3.757, 5.119, 6.412]], "Si": [[7.076, 1.76, 1.513], [1.723, 9.265, 5.279], [1.862, 3.09, 9.815], [8.276, 4.975, 4.355], [1.269, 5.995, 9.201], [8.839, 6.539, 10.204], [3.901, 9.653, 3.282], [9.413, 2.221, 3.491], [6.098, 8.52, 5.279], [10.003, 0.773, 6.123], [0.977, 0.363, 10.048]], "Ta": [[6.501, 0.748, 7.118], [6.945, 3.816, 9.229], [3.539, 7.323, 0.735], [6.566, 9.144, 0.046], [4.348, 3.783, 1.509], [0.341, 6.467, 6.073], [2.737, 1.155, 7.416], [8.254, 7.52, 2.918], [2.998, 4.03, 5.071], [5.691, 5.184, 6.083]]}}, "run_times": ["a learned potential's quench at 7 K/ps in LAMMPS, 4 melts to a run, 4 runs (401 atoms): 4,552 to 4,653 s each on 4 vCPUs (AMD EPYC).", "a learned potential's quench of 6 small cells in LAMMPS (78 atoms): 171 s on 4 vCPUs (AMD EPYC).", "r²SCAN relaxation, 6 runs (78 to 79 atoms): 63 to 105 s each on 16 vCPUs (AMD EPYC, Intel Xeon).", "r²SCAN single point, 6 runs (78 to 79 atoms): 7 to 27 s each on 16 vCPUs (AMD EPYC, Intel Xeon).", "HSE06 single point, 6 runs (78 to 79 atoms): 16 to 31 s each on 16 vCPUs (AMD EPYC, Intel Xeon)."]}